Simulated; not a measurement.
{"series": "Thermal ALD on Ir(111) with H2", "what_changes": "the metal's precursor", "about": "These values are gathered from the members' own records, and the series may have further members that aren't given here. A pair of members is compared in the methods that have both. The methods disagree on it if two put it in opposite orders, each by more than any stated margin, and it's otherwise too close to tell if one is within that margin. Signs are counted likewise. A percentage is null where the mean size is within the margin. Agreement between methods doesn't show that they're right.", "quantities": [{"quantity": "the lowest temperature at which the film grows, limited or not, in K", "methods_and_checks": ["Our own mean-field simulations of thermal ALD on one face of the film, every 25 °C from 50 to 650 °C, with rate constants from plane-wave DFT: rev-vdW-DF2's structures and vibrations, and each functional's single points. Doses are 10 Pa of the precursor for 2 s and 100 Pa of each co-reactant for 10 s. optB88-vdW is close kin to rev-vdW-DF2, and RPBE has no dispersion, which can give a molecule a false barrier to landing. The model has only the film's own surface and buries free carbon only where a quantity says so, so it can miss the decomposition that ends a real window. It assumes that by-products never return, so that an uphill cycle can run, that a dose of Si or B limits itself, and that just one layer of a compound film can react in a cycle, and mixes freely. It also assumes that H and a co-reactant's own species don't crowd the precursor's, though in DFT's layers they do. Many windows rest on that, so a note gives rev-vdW-DF2's value with shared crowding where it differs. Each cycle has its own list of steps, whose choice can change a carbon-bearing precursor's growth hundreds of times, and decide whether there is any. A full layer can jam, since a step's products need their whole size in it, which can give a false lack of growth. Growth counts as the film's where it's near its composition, the precursor doesn't go on depositing with its residues, and no one foreign solid stays favoured, with over one atom a nm² of its foreign elements on the face, through all the doses (in unlimited growth, the precursor's) of the last cycle, or of most of the last ones where they swing. One usually is after some dose, so a real film may be impure. Growth doesn't count as self-limited where a longer dose of the precursor, or of a co-reactant with Al or Zn, was found to raise the deposit steeply, to several layers. All four functionals put every checked deposition from a halide, a carbonyl or RuO4 too far uphill, by about half of its enthalpy's mean size, so a lack of growth, or etching, may be false even where they agree. This model missed our pass mark against published processes (70% of each outcome right, and temperatures within 50 K, better than guessing their median and 75% in order). So did an earlier version, whose cases guided its changes. It ran at its own doses, on flat faces, and is fitted to no case, but wasn't built blind to any. Growth counted, self-limited or not, at any temperature that the paper tried, unless one foreign solid stayed favoured. The figures are rev-vdW-DF2's. Its new cases are too few for a pass. Of 6 processes that grew the metal, it grew it in 3, but all of those are just old cases with one more dose. In 6 that grew an oxide or a nitride, it grew no metal, but nothing else either. For 7 precursors, its temperatures of decomposition were a mean 219 K from the published ones (42% of the absolute temperature; +162 K with its sign), or 120 K (23%; +40 K) if their carbon can become graphite, against 85 K for guessing their median. Many of the published ones are only upper bounds, and one is disputed. On the old cases, which are no test of the changes, it grew the metal in 19 of the 24 that did (RPBE in 4, and rev-vdW-DF2 in 2 if every adsorbate crowds every other), and wrongly in 3 of the 11 that didn't. It was off by 78 K (16%; +58 K) in 18 lowest reported temperatures of growth, against 47 K for guessing, and by 267 K (50%; +255 K) in 8 of decomposition, or 126 K (24%; +37 K) with graphite, against 86 K. Temperatures outside 50 to 650 °C count as those ends, and without graphite 9 of the 15 precursors didn't decompose below 650 °C. Most of the processes that grew the metal burn the ligands of Ru, Rh or Ir, and none confirms the model's growth from a chloride, or of a silicide or an aluminide. The model also missed our pass mark on published processes for Co, Cu, Ni, Pt, W and four nitrides, with no silicide or aluminide among them. They were listed beforehand, but the model was then changed after runs on closely related cycles, and a few weren't calculated. In rev-vdW-DF2 it grew the metal in 13 of 15 that did (7 if every adsorbate crowds every other, and 4 in RPBE), though two of those were only a Cu precursor's own decomposition. The count stayed at 13 until more of nitrogen's steps were added, which made it 14, but that came after these results had been seen, so the gain is no test. It grew the metal in just 2 of 12 more that had been set aside as poorer tests. It grew a conducting nitride in 2 of 10 that did, and only from 450 °C. Of 28 that gave an oxide, another nitride or nothing, it wrongly grew the conductor in 11 (4 with that crowding), and nothing in 14. With O₂ or O₃ as the only co-reactant, all 12 processes of Co, Cu, Ni and W really gave oxides, but it gave the metal in 7. It was off by a mean 122 K (23% of the absolute temperature; +89 K with its sign) in 11 lowest reported temperatures of growth, most of all on the nitrides, against 79 K for guessing their median. In 11 temperatures of decomposition, many only bounds and none on Cu or Ni, it was off by 264 K (51%; +264 K), or 135 K (26%; +84 K) with graphite, against 66 K. Those figures count as 650 °C the 2 that didn't grow below that, and the 7 that didn't decompose (1 with graphite)."], "members": [{"member": "Ir(C2H4)2(acac)", "note": "None up to 923 K in rev-vdW-DF2, optB88-vdW and RPBE. The cycles already deposit from 423 K in rev-vdW-DF2 (solid C) and 423 K in optB88-vdW (solid C), and only the favouring of that solid keeps this from counting. How much of it would form wasn't calculated. The precursor's carbon has no sink in the model's main runs, so any that stays shuts the face, and limits the growth by assumption. A lack of deposition by the precursor alone, or a window's upper end, is therefore no sign that it's stable. In the other limit, if its carbon can also become graphite with no barrier, which may be too easy, the precursor alone first goes on depositing at 150 °C in rev-vdW-DF2. Only bare C atoms and chains become graphite, so any other fragments can jam the face, and delay that by over 100 K.", "r²SCAN+rVV10": 448.0}, {"member": "Ir(C2H4)2Cp", "note": "None up to 923 K in rev-vdW-DF2 and RPBE. The cycles already deposit from 598 K in rev-vdW-DF2 (solid C) and 573 K in optB88-vdW (solid C), and only the favouring of that solid keeps this from counting. How much of it would form wasn't calculated. The precursor's carbon has no sink in the model's main runs, so any that stays shuts the face, and limits the growth by assumption. A lack of deposition by the precursor alone, or a window's upper end, is therefore no sign that it's stable. In the other limit, if its carbon can also become graphite with no barrier, which may be too easy, the precursor alone first goes on depositing at 400 °C in rev-vdW-DF2. Only bare C atoms and chains become graphite, so any other fragments can jam the face, and delay that by over 100 K.", "r²SCAN+rVV10": 498.0, "optB88-vdW": 898.0}, {"member": "Ir(CH2CHCH2)(CO)3", "note": "None up to 923 K in rev-vdW-DF2, optB88-vdW and RPBE. The cycles already deposit from 348 K in rev-vdW-DF2 (solid C), 398 K in r²SCAN+rVV10 (solid C), 348 K in optB88-vdW (solid C) and 448 K in RPBE (solid C), and only the favouring of that solid keeps this from counting. How much of it would form wasn't calculated. The precursor's carbon has no sink in the model's main runs, so any that stays shuts the face, and limits the growth by assumption. A lack of deposition by the precursor alone, or a window's upper end, is therefore no sign that it's stable. In the other limit, if its carbon can also become graphite with no barrier, which may be too easy, the precursor alone first goes on depositing at 75 °C in rev-vdW-DF2. Only bare C atoms and chains become graphite, so any other fragments can jam the face, and delay that by over 100 K. Only thresholds tell the two apart, so it may still rise in step with the dose."}, {"member": "Ir(CH2CHCH2)3", "note": "None up to 923 K in rev-vdW-DF2, optB88-vdW and RPBE. The cycles already deposit from 348 K in rev-vdW-DF2 (solid C) and 373 K in optB88-vdW (solid C), and only the favouring of that solid keeps this from counting. How much of it would form wasn't calculated. As the precursor lands, a ligand already lets go of much of its hold on the metal, so its binding includes that, and its first barriers aren't those of the whole molecule. Whether a search finds such a form is partly chance, and can make similar precursors' binding differ by over 2 eV. The precursor's carbon has no sink in the model's main runs, so any that stays shuts the face, and limits the growth by assumption. A lack of deposition by the precursor alone, or a window's upper end, is therefore no sign that it's stable. Only bare C atoms and chains become graphite, so any other fragments can jam the face, and delay that by over 100 K.", "r²SCAN+rVV10": 373.0}, {"member": "Ir(CH2CHCHCH2)Cp", "note": "None up to 923 K in rev-vdW-DF2, optB88-vdW and RPBE. The cycles already deposit from 573 K in rev-vdW-DF2 (solid C) and 573 K in optB88-vdW (solid C), and only the favouring of that solid keeps this from counting. How much of it would form wasn't calculated. The precursor's carbon has no sink in the model's main runs, so any that stays shuts the face, and limits the growth by assumption. A lack of deposition by the precursor alone, or a window's upper end, is therefore no sign that it's stable. In the other limit, if its carbon can also become graphite with no barrier, which may be too easy, the precursor alone first goes on depositing at 475 °C in rev-vdW-DF2. Only bare C atoms and chains become graphite, so any other fragments can jam the face, and delay that by over 100 K.", "r²SCAN+rVV10": 523.0}, {"member": "Ir(EtCp)(CO)2", "note": "None up to 923 K in rev-vdW-DF2, optB88-vdW and RPBE. With shared crowding, 373 K. How much of it would form wasn't calculated. At 575 °C in rev-vdW-DF2; 600 to 650 °C in r²SCAN+rVV10 the deposit rises in step with the precursor's dose, though the precursor alone deposits almost nothing. That run has only the shared steps, and may crowd the precursor's own O, N or Si differently, so either result may be false. As the precursor lands, a ligand already lets go of much of its hold on the metal, so its binding includes that, and its first barriers aren't those of the whole molecule. Whether a search finds such a form is partly chance, and can make similar precursors' binding differ by over 2 eV. The precursor's carbon has no sink in the model's main runs, so any that stays shuts the face, and limits the growth by assumption. A lack of deposition by the precursor alone, or a window's upper end, is therefore no sign that it's stable. In the other limit, if its carbon can also become graphite with no barrier, which may be too easy, the precursor alone first goes on depositing at 225 °C in rev-vdW-DF2. Only bare C atoms and chains become graphite, so any other fragments can jam the face, and delay that by over 100 K. Only thresholds tell the two apart, so it may still rise in step with the dose. Growth counts as self-limited at 375 to 450 °C in rev-vdW-DF2, but may not be saturated, since at up to 100 K less the deposit rises steeply with a longer dose.", "r²SCAN+rVV10": 598.0}, {"member": "Ir(EtCp)(chd)", "note": "None up to 923 K in rev-vdW-DF2, optB88-vdW and RPBE. The cycles already deposit from 598 K in rev-vdW-DF2 (solid C) and 598 K in optB88-vdW (solid C), and only the favouring of that solid keeps this from counting. How much of it would form wasn't calculated. The precursor's carbon has no sink in the model's main runs, so any that stays shuts the face, and limits the growth by assumption. A lack of deposition by the precursor alone, or a window's upper end, is therefore no sign that it's stable. In the other limit, if its carbon can also become graphite with no barrier, which may be too easy, the precursor alone first goes on depositing at 350 °C in rev-vdW-DF2. Only bare C atoms and chains become graphite, so any other fragments can jam the face, and delay that by over 100 K.", "r²SCAN+rVV10": 598.0}, {"member": "Ir(EtCp)(cod)", "note": "None up to 923 K in rev-vdW-DF2, optB88-vdW and RPBE. The cycles already deposit from 598 K in rev-vdW-DF2 (solid C) and 573 K in optB88-vdW (solid C), and only the favouring of that solid keeps this from counting. How much of it would form wasn't calculated. The precursor's carbon has no sink in the model's main runs, so any that stays shuts the face, and limits the growth by assumption. A lack of deposition by the precursor alone, or a window's upper end, is therefore no sign that it's stable. In the other limit, if its carbon can also become graphite with no barrier, which may be too easy, the precursor alone first goes on depositing at 350 °C in rev-vdW-DF2. Only bare C atoms and chains become graphite, so any other fragments can jam the face, and delay that by over 100 K.", "r²SCAN+rVV10": 623.0}, {"member": "Ir(Me-amd)(CO)2", "note": "None up to 923 K in rev-vdW-DF2 and optB88-vdW. The cycles already deposit from 448 K in rev-vdW-DF2 (solid C), 423 K in optB88-vdW (solid C) and 473 K in RPBE (solid C), and only the favouring of that solid keeps this from counting. How much of it would form wasn't calculated. The precursor's carbon has no sink in the model's main runs, so any that stays shuts the face, and limits the growth by assumption. A lack of deposition by the precursor alone, or a window's upper end, is therefore no sign that it's stable. Only bare C atoms and chains become graphite, so any other fragments can jam the face, and delay that by over 100 K. Only thresholds tell the two apart, so it may still rise in step with the dose.", "r²SCAN+rVV10": 423.0, "RPBE": 723.0}, {"member": "Ir(MeCp)(chd)", "note": "None up to 923 K in rev-vdW-DF2 and RPBE. The cycles already deposit from 623 K in rev-vdW-DF2 (solid C) and 623 K in optB88-vdW (solid C), and only the favouring of that solid keeps this from counting. How much of it would form wasn't calculated. The precursor's carbon has no sink in the model's main runs, so any that stays shuts the face, and limits the growth by assumption. A lack of deposition by the precursor alone, or a window's upper end, is therefore no sign that it's stable. In the other limit, if its carbon can also become graphite with no barrier, which may be too easy, the precursor alone first goes on depositing at 425 °C in rev-vdW-DF2. Only bare C atoms and chains become graphite, so any other fragments can jam the face, and delay that by over 100 K.", "r²SCAN+rVV10": 623.0, "optB88-vdW": 923.0}, {"member": "Ir(MeCp)(cod)", "note": "None up to 923 K in rev-vdW-DF2 and RPBE. The cycles already deposit from 648 K in rev-vdW-DF2 (solid C) and 648 K in optB88-vdW (solid C), and only the favouring of that solid keeps this from counting. How much of it would form wasn't calculated. The precursor's carbon has no sink in the model's main runs, so any that stays shuts the face, and limits the growth by assumption. A lack of deposition by the precursor alone, or a window's upper end, is therefore no sign that it's stable. In the other limit, if its carbon can also become graphite with no barrier, which may be too easy, the precursor alone first goes on depositing at 400 °C in rev-vdW-DF2. Only bare C atoms and chains become graphite, so any other fragments can jam the face, and delay that by over 100 K.", "r²SCAN+rVV10": 598.0, "optB88-vdW": 923.0}, {"member": "Ir(acac)(CO)2", "note": "None up to 923 K in optB88-vdW. With shared crowding, none. The cycles already deposit from 423 K in optB88-vdW (solid C), and only the favouring of that solid keeps this from counting. How much of it would form wasn't calculated. At 150 °C rev-vdW-DF2 favours solid C after Ir(acac)(CO)2, by 0.74 eV an atom. The model keeps such atoms on top, for another dose to remove, so a real film may be less pure, or that solid. The precursor's carbon has no sink in the model's main runs, so any that stays shuts the face, and limits the growth by assumption. A lack of deposition by the precursor alone, or a window's upper end, is therefore no sign that it's stable. Only bare C atoms and chains become graphite, so any other fragments can jam the face, and delay that by over 100 K.", "rev-vdW-DF2": 423.0, "r²SCAN+rVV10": 448.0, "RPBE": 848.0}, {"member": "Ir(acac)3", "note": "None up to 923 K in rev-vdW-DF2 and RPBE. The cycles already deposit from 498 K in rev-vdW-DF2 (solid C) and 498 K in optB88-vdW (solid C), and only the favouring of that solid keeps this from counting. How much of it would form wasn't calculated. The precursor's carbon has no sink in the model's main runs, so any that stays shuts the face, and limits the growth by assumption. A lack of deposition by the precursor alone, or a window's upper end, is therefore no sign that it's stable. In the other limit, if its carbon can also become graphite with no barrier, which may be too easy, the precursor alone first goes on depositing at 225 °C in rev-vdW-DF2. Only bare C atoms and chains become graphite, so any other fragments can jam the face, and delay that by over 100 K.", "r²SCAN+rVV10": 523.0, "optB88-vdW": 848.0}, {"member": "Ir(cod)Cp", "note": "None up to 923 K in rev-vdW-DF2 and RPBE. The cycles already deposit from 623 K in rev-vdW-DF2 (solid C) and 573 K in optB88-vdW (solid C), and only the favouring of that solid keeps this from counting. How much of it would form wasn't calculated. The precursor's carbon has no sink in the model's main runs, so any that stays shuts the face, and limits the growth by assumption. A lack of deposition by the precursor alone, or a window's upper end, is therefore no sign that it's stable. In the other limit, if its carbon can also become graphite with no barrier, which may be too easy, the precursor alone first goes on depositing at 450 °C in rev-vdW-DF2. Only bare C atoms and chains become graphite, so any other fragments can jam the face, and delay that by over 100 K.", "r²SCAN+rVV10": 598.0, "optB88-vdW": 923.0}, {"member": "Ir(hfac)(CO)2", "note": "None up to 923 K in rev-vdW-DF2 and RPBE. The cycles already deposit from 448 K in rev-vdW-DF2 (solid C) and 448 K in optB88-vdW (solid C), and only the favouring of that solid keeps this from counting. How much of it would form wasn't calculated. The precursor's carbon has no sink in the model's main runs, so any that stays shuts the face, and limits the growth by assumption. A lack of deposition by the precursor alone, or a window's upper end, is therefore no sign that it's stable. In the other limit, if its carbon can also become graphite with no barrier, which may be too easy, the precursor alone still stops up to 650 °C in rev-vdW-DF2. Other residues, or fragments that don't reach bare C, can still shut the face, so that is no sign of stability either.", "r²SCAN+rVV10": 473.0, "optB88-vdW": 848.0}, {"member": "IrCl(CO)3", "note": "The precursor's carbon has no sink in the model's main runs, so any that stays shuts the face, and limits the growth by assumption. A lack of deposition by the precursor alone, or a window's upper end, is therefore no sign that it's stable. Only bare C atoms and chains become graphite, so any other fragments can jam the face, and delay that by over 100 K. IrCl3 (which is assumed to be as volatile as IrI3) leaves as fast as its vapour pressure in the model allows at 525 to 600 °C in rev-vdW-DF2; 575 to 650 °C in r²SCAN+rVV10; 550 to 650 °C in optB88-vdW. That rate is an upper bound, and the pressure can be several powers of ten off, so any etching, onset or end of growth there is unsure.", "rev-vdW-DF2": 373.0, "r²SCAN+rVV10": 398.0, "optB88-vdW": 373.0, "RPBE": 473.0}, {"member": "IrCl3", "note": "In rev-vdW-DF2, if it is as volatile as IrI3, IrCl3's dose is over 10,000 times its vapour pressure at 50 to 600 °C, so it would probably just condense there. The model doesn't let it, so any growth there may be false.", "rev-vdW-DF2": 373.0, "r²SCAN+rVV10": 373.0, "optB88-vdW": 373.0, "RPBE": 473.0}, {"member": "IrCp(CO)2", "note": "None up to 923 K in rev-vdW-DF2. The cycles already deposit from 623 K in rev-vdW-DF2 (solid C), 623 K in optB88-vdW (solid C) and 648 K in RPBE (solid C), and only the favouring of that solid keeps this from counting. How much of it would form wasn't calculated. As the precursor lands, a ligand already lets go of much of its hold on the metal, so its binding includes that, and its first barriers aren't those of the whole molecule. Whether a search finds such a form is partly chance, and can make similar precursors' binding differ by over 2 eV. The precursor's carbon has no sink in the model's main runs, so any that stays shuts the face, and limits the growth by assumption. A lack of deposition by the precursor alone, or a window's upper end, is therefore no sign that it's stable. In the other limit, if its carbon can also become graphite with no barrier, which may be too easy, the precursor alone first goes on depositing at 450 °C in rev-vdW-DF2. Only bare C atoms and chains become graphite, so any other fragments can jam the face, and delay that by over 100 K. At 225 to 275 °C in r²SCAN+rVV10 the cycles don't settle, but swing, and their mean is given. Such swings need the model's uniform layer, and may not be real.", "r²SCAN+rVV10": 498.0, "optB88-vdW": 923.0, "RPBE": 823.0}, {"member": "IrF6", "note": "None up to 923 K in RPBE. IrF4 leaves as fast as its vapour pressure in the model allows at 75 °C in r²SCAN+rVV10; 50 °C in optB88-vdW. That rate is an upper bound, and the pressure can be several powers of ten off, so any etching, onset or end of growth there is unsure. Up to 400 °C the film is etched as IrF4 in only some functionals (350 to 400 °C in RPBE), so that may be their error. Whether the film grows up to 400 °C in rev-vdW-DF2 is reversed if a metal atom can join or leave the film with one halogen, as at a kink.", "rev-vdW-DF2": 773.0, "r²SCAN+rVV10": 823.0, "optB88-vdW": 748.0}, {"member": "IrH(CO)4", "note": "Perhaps lower in RPBE. The precursor's carbon has no sink in the model's main runs, so any that stays shuts the face, and limits the growth by assumption. A lack of deposition by the precursor alone, or a window's upper end, is therefore no sign that it's stable. In the other limit, if its carbon can also become graphite with no barrier, which may be too easy, the precursor alone first goes on depositing at 75 °C in rev-vdW-DF2. Only bare C atoms and chains become graphite, so any other fragments can jam the face, and delay that by over 100 K.", "rev-vdW-DF2": 348.0, "r²SCAN+rVV10": 373.0, "optB88-vdW": 348.0}, {"member": "IrH(PF3)4", "note": "None up to 923 K in rev-vdW-DF2, optB88-vdW and RPBE. Growth counts as self-limited at 375 to 400 °C in r²SCAN+rVV10, though it's unlimited at a lower temperature. Only thresholds tell the two apart, so it may still rise in step with the dose. ", "r²SCAN+rVV10": 373.0}]}, {"quantity": "the lowest temperature at which the precursor by itself goes on depositing its metal, or a carbide, nitride, oxide or phosphide of it, in K", "methods_and_checks": ["Our own mean-field simulations of thermal ALD on one face of the film, every 25 °C from 50 to 650 °C, with rate constants from plane-wave DFT: rev-vdW-DF2's structures and vibrations, and each functional's single points. Doses are 10 Pa of the precursor for 2 s and 100 Pa of each co-reactant for 10 s. optB88-vdW is close kin to rev-vdW-DF2, and RPBE has no dispersion, which can give a molecule a false barrier to landing. The model has only the film's own surface and buries free carbon only where a quantity says so, so it can miss the decomposition that ends a real window. It assumes that by-products never return, so that an uphill cycle can run, that a dose of Si or B limits itself, and that just one layer of a compound film can react in a cycle, and mixes freely. It also assumes that H and a co-reactant's own species don't crowd the precursor's, though in DFT's layers they do. Many windows rest on that, so a note gives rev-vdW-DF2's value with shared crowding where it differs. Each cycle has its own list of steps, whose choice can change a carbon-bearing precursor's growth hundreds of times, and decide whether there is any. A full layer can jam, since a step's products need their whole size in it, which can give a false lack of growth. Growth counts as the film's where it's near its composition, the precursor doesn't go on depositing with its residues, and no one foreign solid stays favoured, with over one atom a nm² of its foreign elements on the face, through all the doses (in unlimited growth, the precursor's) of the last cycle, or of most of the last ones where they swing. One usually is after some dose, so a real film may be impure. Growth doesn't count as self-limited where a longer dose of the precursor, or of a co-reactant with Al or Zn, was found to raise the deposit steeply, to several layers. All four functionals put every checked deposition from a halide, a carbonyl or RuO4 too far uphill, by about half of its enthalpy's mean size, so a lack of growth, or etching, may be false even where they agree. This model missed our pass mark against published processes (70% of each outcome right, and temperatures within 50 K, better than guessing their median and 75% in order). So did an earlier version, whose cases guided its changes. It ran at its own doses, on flat faces, and is fitted to no case, but wasn't built blind to any. Growth counted, self-limited or not, at any temperature that the paper tried, unless one foreign solid stayed favoured. The figures are rev-vdW-DF2's. Its new cases are too few for a pass. Of 6 processes that grew the metal, it grew it in 3, but all of those are just old cases with one more dose. In 6 that grew an oxide or a nitride, it grew no metal, but nothing else either. For 7 precursors, its temperatures of decomposition were a mean 219 K from the published ones (42% of the absolute temperature; +162 K with its sign), or 120 K (23%; +40 K) if their carbon can become graphite, against 85 K for guessing their median. Many of the published ones are only upper bounds, and one is disputed. On the old cases, which are no test of the changes, it grew the metal in 19 of the 24 that did (RPBE in 4, and rev-vdW-DF2 in 2 if every adsorbate crowds every other), and wrongly in 3 of the 11 that didn't. It was off by 78 K (16%; +58 K) in 18 lowest reported temperatures of growth, against 47 K for guessing, and by 267 K (50%; +255 K) in 8 of decomposition, or 126 K (24%; +37 K) with graphite, against 86 K. Temperatures outside 50 to 650 °C count as those ends, and without graphite 9 of the 15 precursors didn't decompose below 650 °C. Most of the processes that grew the metal burn the ligands of Ru, Rh or Ir, and none confirms the model's growth from a chloride, or of a silicide or an aluminide. The model also missed our pass mark on published processes for Co, Cu, Ni, Pt, W and four nitrides, with no silicide or aluminide among them. They were listed beforehand, but the model was then changed after runs on closely related cycles, and a few weren't calculated. In rev-vdW-DF2 it grew the metal in 13 of 15 that did (7 if every adsorbate crowds every other, and 4 in RPBE), though two of those were only a Cu precursor's own decomposition. The count stayed at 13 until more of nitrogen's steps were added, which made it 14, but that came after these results had been seen, so the gain is no test. It grew the metal in just 2 of 12 more that had been set aside as poorer tests. It grew a conducting nitride in 2 of 10 that did, and only from 450 °C. Of 28 that gave an oxide, another nitride or nothing, it wrongly grew the conductor in 11 (4 with that crowding), and nothing in 14. With O₂ or O₃ as the only co-reactant, all 12 processes of Co, Cu, Ni and W really gave oxides, but it gave the metal in 7. It was off by a mean 122 K (23% of the absolute temperature; +89 K with its sign) in 11 lowest reported temperatures of growth, most of all on the nitrides, against 79 K for guessing their median. In 11 temperatures of decomposition, many only bounds and none on Cu or Ni, it was off by 264 K (51%; +264 K), or 135 K (26%; +84 K) with graphite, against 66 K. Those figures count as 650 °C the 2 that didn't grow below that, and the 7 that didn't decompose (1 with graphite)."], "members": [{"member": "Ir(C2H4)2(acac)", "note": "No temperature can be given in RPBE. The precursor's carbon has no sink in the model's main runs, so any that stays shuts the face, and limits the growth by assumption. A lack of deposition by the precursor alone, or a window's upper end, is therefore no sign that it's stable. In the other limit, if its carbon can also become graphite with no barrier, which may be too easy, the precursor alone first goes on depositing at 150 °C in rev-vdW-DF2. Only bare C atoms and chains become graphite, so any other fragments can jam the face, and delay that by over 100 K.", "rev-vdW-DF2": 623.0, "r²SCAN+rVV10": 648.0, "optB88-vdW": 598.0}, {"member": "Ir(C2H4)2Cp", "note": "No temperature can be given in rev-vdW-DF2, r²SCAN+rVV10, optB88-vdW and RPBE. The precursor's carbon has no sink in the model's main runs, so any that stays shuts the face, and limits the growth by assumption. A lack of deposition by the precursor alone, or a window's upper end, is therefore no sign that it's stable. In the other limit, if its carbon can also become graphite with no barrier, which may be too easy, the precursor alone first goes on depositing at 400 °C in rev-vdW-DF2. Only bare C atoms and chains become graphite, so any other fragments can jam the face, and delay that by over 100 K."}, {"member": "Ir(CH2CHCH2)(CO)3", "note": "With shared crowding, 373 K. The precursor's carbon has no sink in the model's main runs, so any that stays shuts the face, and limits the growth by assumption. A lack of deposition by the precursor alone, or a window's upper end, is therefore no sign that it's stable. In the other limit, if its carbon can also become graphite with no barrier, which may be too easy, the precursor alone first goes on depositing at 75 °C in rev-vdW-DF2. Only bare C atoms and chains become graphite, so any other fragments can jam the face, and delay that by over 100 K.", "rev-vdW-DF2": 348.0, "r²SCAN+rVV10": 373.0, "optB88-vdW": 348.0, "RPBE": 473.0}, {"member": "Ir(CH2CHCH2)3", "note": "No temperature can be given in RPBE. With shared crowding, 623 K. As the precursor lands, a ligand already lets go of much of its hold on the metal, so its binding includes that, and its first barriers aren't those of the whole molecule. Whether a search finds such a form is partly chance, and can make similar precursors' binding differ by over 2 eV. The precursor's carbon has no sink in the model's main runs, so any that stays shuts the face, and limits the growth by assumption. A lack of deposition by the precursor alone, or a window's upper end, is therefore no sign that it's stable. Only bare C atoms and chains become graphite, so any other fragments can jam the face, and delay that by over 100 K.", "rev-vdW-DF2": 673.0, "r²SCAN+rVV10": 573.0, "optB88-vdW": 648.0}, {"member": "Ir(CH2CHCHCH2)Cp", "note": "No temperature can be given in RPBE. With shared crowding, 773 K. The precursor's carbon has no sink in the model's main runs, so any that stays shuts the face, and limits the growth by assumption. A lack of deposition by the precursor alone, or a window's upper end, is therefore no sign that it's stable. In the other limit, if its carbon can also become graphite with no barrier, which may be too easy, the precursor alone first goes on depositing at 475 °C in rev-vdW-DF2. Only bare C atoms and chains become graphite, so any other fragments can jam the face, and delay that by over 100 K.", "rev-vdW-DF2": 848.0, "r²SCAN+rVV10": 873.0, "optB88-vdW": 848.0}, {"member": "Ir(EtCp)(CO)2", "note": "No temperature can be given in r²SCAN+rVV10. With shared crowding, 373 K. At 575 °C in rev-vdW-DF2; 600 to 650 °C in r²SCAN+rVV10 the deposit rises in step with the precursor's dose, though the precursor alone deposits almost nothing. That run has only the shared steps, and may crowd the precursor's own O, N or Si differently, so either result may be false. As the precursor lands, a ligand already lets go of much of its hold on the metal, so its binding includes that, and its first barriers aren't those of the whole molecule. Whether a search finds such a form is partly chance, and can make similar precursors' binding differ by over 2 eV. The precursor's carbon has no sink in the model's main runs, so any that stays shuts the face, and limits the growth by assumption. A lack of deposition by the precursor alone, or a window's upper end, is therefore no sign that it's stable. In the other limit, if its carbon can also become graphite with no barrier, which may be too easy, the precursor alone first goes on depositing at 225 °C in rev-vdW-DF2. Only bare C atoms and chains become graphite, so any other fragments can jam the face, and delay that by over 100 K.", "rev-vdW-DF2": 523.0, "optB88-vdW": 473.0, "RPBE": 598.0}, {"member": "Ir(EtCp)(chd)", "note": "No temperature can be given in rev-vdW-DF2, r²SCAN+rVV10, optB88-vdW and RPBE. The precursor's carbon has no sink in the model's main runs, so any that stays shuts the face, and limits the growth by assumption. A lack of deposition by the precursor alone, or a window's upper end, is therefore no sign that it's stable. In the other limit, if its carbon can also become graphite with no barrier, which may be too easy, the precursor alone first goes on depositing at 350 °C in rev-vdW-DF2. Only bare C atoms and chains become graphite, so any other fragments can jam the face, and delay that by over 100 K."}, {"member": "Ir(EtCp)(cod)", "note": "No temperature can be given in rev-vdW-DF2, r²SCAN+rVV10, optB88-vdW and RPBE. The precursor's carbon has no sink in the model's main runs, so any that stays shuts the face, and limits the growth by assumption. A lack of deposition by the precursor alone, or a window's upper end, is therefore no sign that it's stable. In the other limit, if its carbon can also become graphite with no barrier, which may be too easy, the precursor alone first goes on depositing at 350 °C in rev-vdW-DF2. Only bare C atoms and chains become graphite, so any other fragments can jam the face, and delay that by over 100 K."}, {"member": "Ir(Me-amd)(CO)2", "note": "With shared crowding, 398 K. The precursor's carbon has no sink in the model's main runs, so any that stays shuts the face, and limits the growth by assumption. A lack of deposition by the precursor alone, or a window's upper end, is therefore no sign that it's stable. Only bare C atoms and chains become graphite, so any other fragments can jam the face, and delay that by over 100 K.", "rev-vdW-DF2": 523.0, "optB88-vdW": 448.0, "RPBE": 473.0}, {"member": "Ir(MeCp)(chd)", "note": "No temperature can be given in rev-vdW-DF2, r²SCAN+rVV10, optB88-vdW and RPBE. The precursor's carbon has no sink in the model's main runs, so any that stays shuts the face, and limits the growth by assumption. A lack of deposition by the precursor alone, or a window's upper end, is therefore no sign that it's stable. In the other limit, if its carbon can also become graphite with no barrier, which may be too easy, the precursor alone first goes on depositing at 425 °C in rev-vdW-DF2. Only bare C atoms and chains become graphite, so any other fragments can jam the face, and delay that by over 100 K."}, {"member": "Ir(MeCp)(cod)", "note": "No temperature can be given in rev-vdW-DF2, r²SCAN+rVV10, optB88-vdW and RPBE. The precursor's carbon has no sink in the model's main runs, so any that stays shuts the face, and limits the growth by assumption. A lack of deposition by the precursor alone, or a window's upper end, is therefore no sign that it's stable. In the other limit, if its carbon can also become graphite with no barrier, which may be too easy, the precursor alone first goes on depositing at 400 °C in rev-vdW-DF2. Only bare C atoms and chains become graphite, so any other fragments can jam the face, and delay that by over 100 K."}, {"member": "Ir(acac)(CO)2", "note": "No temperature can be given in RPBE. The precursor's carbon has no sink in the model's main runs, so any that stays shuts the face, and limits the growth by assumption. A lack of deposition by the precursor alone, or a window's upper end, is therefore no sign that it's stable. Only bare C atoms and chains become graphite, so any other fragments can jam the face, and delay that by over 100 K.", "rev-vdW-DF2": 573.0, "r²SCAN+rVV10": 598.0, "optB88-vdW": 573.0}, {"member": "Ir(acac)3", "note": "No temperature can be given in rev-vdW-DF2, r²SCAN+rVV10, optB88-vdW and RPBE. The precursor's carbon has no sink in the model's main runs, so any that stays shuts the face, and limits the growth by assumption. A lack of deposition by the precursor alone, or a window's upper end, is therefore no sign that it's stable. In the other limit, if its carbon can also become graphite with no barrier, which may be too easy, the precursor alone first goes on depositing at 225 °C in rev-vdW-DF2. Only bare C atoms and chains become graphite, so any other fragments can jam the face, and delay that by over 100 K."}, {"member": "Ir(cod)Cp", "note": "No temperature can be given in rev-vdW-DF2, r²SCAN+rVV10, optB88-vdW and RPBE. With shared crowding, 923 K. The precursor's carbon has no sink in the model's main runs, so any that stays shuts the face, and limits the growth by assumption. A lack of deposition by the precursor alone, or a window's upper end, is therefore no sign that it's stable. In the other limit, if its carbon can also become graphite with no barrier, which may be too easy, the precursor alone first goes on depositing at 450 °C in rev-vdW-DF2. Only bare C atoms and chains become graphite, so any other fragments can jam the face, and delay that by over 100 K."}, {"member": "Ir(hfac)(CO)2", "note": "No temperature can be given in rev-vdW-DF2, r²SCAN+rVV10, optB88-vdW and RPBE. The precursor's carbon has no sink in the model's main runs, so any that stays shuts the face, and limits the growth by assumption. A lack of deposition by the precursor alone, or a window's upper end, is therefore no sign that it's stable. In the other limit, if its carbon can also become graphite with no barrier, which may be too easy, the precursor alone still stops up to 650 °C in rev-vdW-DF2. Other residues, or fragments that don't reach bare C, can still shut the face, so that is no sign of stability either."}, {"member": "IrCl(CO)3", "note": "The precursor's carbon has no sink in the model's main runs, so any that stays shuts the face, and limits the growth by assumption. A lack of deposition by the precursor alone, or a window's upper end, is therefore no sign that it's stable. Only bare C atoms and chains become graphite, so any other fragments can jam the face, and delay that by over 100 K. IrCl3 (which is assumed to be as volatile as IrI3) leaves as fast as its vapour pressure in the model allows at 525 to 600 °C in rev-vdW-DF2; 575 to 650 °C in r²SCAN+rVV10; 550 to 650 °C in optB88-vdW. That rate is an upper bound, and the pressure can be several powers of ten off, so any etching, onset or end of growth there is unsure.", "rev-vdW-DF2": 473.0, "r²SCAN+rVV10": 523.0, "optB88-vdW": 498.0, "RPBE": 498.0}, {"member": "IrCl3", "note": "In rev-vdW-DF2, if it is as volatile as IrI3, IrCl3's dose is over 10,000 times its vapour pressure at 50 to 600 °C, so it would probably just condense there. The model doesn't let it, so any growth there may be false.", "rev-vdW-DF2": 498.0, "optB88-vdW": 498.0, "RPBE": 498.0}, {"member": "IrCp(CO)2", "note": "No temperature can be given in rev-vdW-DF2, r²SCAN+rVV10, optB88-vdW and RPBE. As the precursor lands, a ligand already lets go of much of its hold on the metal, so its binding includes that, and its first barriers aren't those of the whole molecule. Whether a search finds such a form is partly chance, and can make similar precursors' binding differ by over 2 eV. The precursor's carbon has no sink in the model's main runs, so any that stays shuts the face, and limits the growth by assumption. A lack of deposition by the precursor alone, or a window's upper end, is therefore no sign that it's stable. In the other limit, if its carbon can also become graphite with no barrier, which may be too easy, the precursor alone first goes on depositing at 450 °C in rev-vdW-DF2. Only bare C atoms and chains become graphite, so any other fragments can jam the face, and delay that by over 100 K."}, {"member": "IrF6", "note": "None up to 923 K in rev-vdW-DF2, r²SCAN+rVV10, optB88-vdW and RPBE."}, {"member": "IrH(CO)4", "note": "With shared crowding, 373 K. The precursor's carbon has no sink in the model's main runs, so any that stays shuts the face, and limits the growth by assumption. A lack of deposition by the precursor alone, or a window's upper end, is therefore no sign that it's stable. In the other limit, if its carbon can also become graphite with no barrier, which may be too easy, the precursor alone first goes on depositing at 75 °C in rev-vdW-DF2. Only bare C atoms and chains become graphite, so any other fragments can jam the face, and delay that by over 100 K.", "rev-vdW-DF2": 348.0, "r²SCAN+rVV10": 373.0, "optB88-vdW": 348.0, "RPBE": 348.0}, {"member": "IrH(PF3)4", "note": "None up to 923 K in rev-vdW-DF2 and RPBE.", "r²SCAN+rVV10": 373.0, "optB88-vdW": 448.0}]}, {"quantity": "the lowest temperature at which one dose of the precursor by itself leaves a C atom a nm² in broken ligands, in K", "methods_and_checks": ["Our own mean-field simulations of thermal ALD on one face of the film, every 25 °C from 50 to 650 °C, with rate constants from plane-wave DFT: rev-vdW-DF2's structures and vibrations, and each functional's single points. Doses are 10 Pa of the precursor for 2 s and 100 Pa of each co-reactant for 10 s. optB88-vdW is close kin to rev-vdW-DF2, and RPBE has no dispersion, which can give a molecule a false barrier to landing. The model has only the film's own surface and buries free carbon only where a quantity says so, so it can miss the decomposition that ends a real window. It assumes that by-products never return, so that an uphill cycle can run, that a dose of Si or B limits itself, and that just one layer of a compound film can react in a cycle, and mixes freely. It also assumes that H and a co-reactant's own species don't crowd the precursor's, though in DFT's layers they do. Many windows rest on that, so a note gives rev-vdW-DF2's value with shared crowding where it differs. Each cycle has its own list of steps, whose choice can change a carbon-bearing precursor's growth hundreds of times, and decide whether there is any. A full layer can jam, since a step's products need their whole size in it, which can give a false lack of growth. Growth counts as the film's where it's near its composition, the precursor doesn't go on depositing with its residues, and no one foreign solid stays favoured, with over one atom a nm² of its foreign elements on the face, through all the doses (in unlimited growth, the precursor's) of the last cycle, or of most of the last ones where they swing. One usually is after some dose, so a real film may be impure. Growth doesn't count as self-limited where a longer dose of the precursor, or of a co-reactant with Al or Zn, was found to raise the deposit steeply, to several layers. All four functionals put every checked deposition from a halide, a carbonyl or RuO4 too far uphill, by about half of its enthalpy's mean size, so a lack of growth, or etching, may be false even where they agree. This model missed our pass mark against published processes (70% of each outcome right, and temperatures within 50 K, better than guessing their median and 75% in order). So did an earlier version, whose cases guided its changes. It ran at its own doses, on flat faces, and is fitted to no case, but wasn't built blind to any. Growth counted, self-limited or not, at any temperature that the paper tried, unless one foreign solid stayed favoured. The figures are rev-vdW-DF2's. Its new cases are too few for a pass. Of 6 processes that grew the metal, it grew it in 3, but all of those are just old cases with one more dose. In 6 that grew an oxide or a nitride, it grew no metal, but nothing else either. For 7 precursors, its temperatures of decomposition were a mean 219 K from the published ones (42% of the absolute temperature; +162 K with its sign), or 120 K (23%; +40 K) if their carbon can become graphite, against 85 K for guessing their median. Many of the published ones are only upper bounds, and one is disputed. On the old cases, which are no test of the changes, it grew the metal in 19 of the 24 that did (RPBE in 4, and rev-vdW-DF2 in 2 if every adsorbate crowds every other), and wrongly in 3 of the 11 that didn't. It was off by 78 K (16%; +58 K) in 18 lowest reported temperatures of growth, against 47 K for guessing, and by 267 K (50%; +255 K) in 8 of decomposition, or 126 K (24%; +37 K) with graphite, against 86 K. Temperatures outside 50 to 650 °C count as those ends, and without graphite 9 of the 15 precursors didn't decompose below 650 °C. Most of the processes that grew the metal burn the ligands of Ru, Rh or Ir, and none confirms the model's growth from a chloride, or of a silicide or an aluminide. The model also missed our pass mark on published processes for Co, Cu, Ni, Pt, W and four nitrides, with no silicide or aluminide among them. They were listed beforehand, but the model was then changed after runs on closely related cycles, and a few weren't calculated. In rev-vdW-DF2 it grew the metal in 13 of 15 that did (7 if every adsorbate crowds every other, and 4 in RPBE), though two of those were only a Cu precursor's own decomposition. The count stayed at 13 until more of nitrogen's steps were added, which made it 14, but that came after these results had been seen, so the gain is no test. It grew the metal in just 2 of 12 more that had been set aside as poorer tests. It grew a conducting nitride in 2 of 10 that did, and only from 450 °C. Of 28 that gave an oxide, another nitride or nothing, it wrongly grew the conductor in 11 (4 with that crowding), and nothing in 14. With O₂ or O₃ as the only co-reactant, all 12 processes of Co, Cu, Ni and W really gave oxides, but it gave the metal in 7. It was off by a mean 122 K (23% of the absolute temperature; +89 K with its sign) in 11 lowest reported temperatures of growth, most of all on the nitrides, against 79 K for guessing their median. In 11 temperatures of decomposition, many only bounds and none on Cu or Ni, it was off by 264 K (51%; +264 K), or 135 K (26%; +84 K) with graphite, against 66 K. Those figures count as 650 °C the 2 that didn't grow below that, and the 7 that didn't decompose (1 with graphite)."], "members": [{"member": "Ir(C2H4)2(acac)", "note": "None up to 923 K in RPBE. Perhaps lower in rev-vdW-DF2, r²SCAN+rVV10 and optB88-vdW. The precursor's carbon has no sink in the model's main runs, so any that stays shuts the face, and limits the growth by assumption. A lack of deposition by the precursor alone, or a window's upper end, is therefore no sign that it's stable. In the other limit, if its carbon can also become graphite with no barrier, which may be too easy, the precursor alone first goes on depositing at 150 °C in rev-vdW-DF2. Only bare C atoms and chains become graphite, so any other fragments can jam the face, and delay that by over 100 K."}, {"member": "Ir(C2H4)2Cp", "note": "None up to 923 K in RPBE. Perhaps lower in rev-vdW-DF2, r²SCAN+rVV10 and optB88-vdW. The precursor's carbon has no sink in the model's main runs, so any that stays shuts the face, and limits the growth by assumption. A lack of deposition by the precursor alone, or a window's upper end, is therefore no sign that it's stable. In the other limit, if its carbon can also become graphite with no barrier, which may be too easy, the precursor alone first goes on depositing at 400 °C in rev-vdW-DF2. Only bare C atoms and chains become graphite, so any other fragments can jam the face, and delay that by over 100 K."}, {"member": "Ir(CH2CHCH2)(CO)3", "note": "Perhaps lower in rev-vdW-DF2, r²SCAN+rVV10 and optB88-vdW. With shared crowding, 398 K. The precursor's carbon has no sink in the model's main runs, so any that stays shuts the face, and limits the growth by assumption. A lack of deposition by the precursor alone, or a window's upper end, is therefore no sign that it's stable. In the other limit, if its carbon can also become graphite with no barrier, which may be too easy, the precursor alone first goes on depositing at 75 °C in rev-vdW-DF2. Only bare C atoms and chains become graphite, so any other fragments can jam the face, and delay that by over 100 K.", "RPBE": 498.0}, {"member": "Ir(CH2CHCH2)3", "note": "None up to 923 K in RPBE. Perhaps lower in rev-vdW-DF2, r²SCAN+rVV10 and optB88-vdW. As the precursor lands, a ligand already lets go of much of its hold on the metal, so its binding includes that, and its first barriers aren't those of the whole molecule. Whether a search finds such a form is partly chance, and can make similar precursors' binding differ by over 2 eV. The precursor's carbon has no sink in the model's main runs, so any that stays shuts the face, and limits the growth by assumption. A lack of deposition by the precursor alone, or a window's upper end, is therefore no sign that it's stable. Only bare C atoms and chains become graphite, so any other fragments can jam the face, and delay that by over 100 K."}, {"member": "Ir(CH2CHCHCH2)Cp", "note": "None up to 923 K in RPBE. Perhaps lower in rev-vdW-DF2, r²SCAN+rVV10 and optB88-vdW. The precursor's carbon has no sink in the model's main runs, so any that stays shuts the face, and limits the growth by assumption. A lack of deposition by the precursor alone, or a window's upper end, is therefore no sign that it's stable. In the other limit, if its carbon can also become graphite with no barrier, which may be too easy, the precursor alone first goes on depositing at 475 °C in rev-vdW-DF2. Only bare C atoms and chains become graphite, so any other fragments can jam the face, and delay that by over 100 K."}, {"member": "Ir(EtCp)(CO)2", "note": "Perhaps lower in rev-vdW-DF2, r²SCAN+rVV10 and optB88-vdW. At 575 °C in rev-vdW-DF2; 600 to 650 °C in r²SCAN+rVV10 the deposit rises in step with the precursor's dose, though the precursor alone deposits almost nothing. That run has only the shared steps, and may crowd the precursor's own O, N or Si differently, so either result may be false. As the precursor lands, a ligand already lets go of much of its hold on the metal, so its binding includes that, and its first barriers aren't those of the whole molecule. Whether a search finds such a form is partly chance, and can make similar precursors' binding differ by over 2 eV. The precursor's carbon has no sink in the model's main runs, so any that stays shuts the face, and limits the growth by assumption. A lack of deposition by the precursor alone, or a window's upper end, is therefore no sign that it's stable. In the other limit, if its carbon can also become graphite with no barrier, which may be too easy, the precursor alone first goes on depositing at 225 °C in rev-vdW-DF2. Only bare C atoms and chains become graphite, so any other fragments can jam the face, and delay that by over 100 K.", "RPBE": 523.0}, {"member": "Ir(EtCp)(chd)", "note": "None up to 923 K in RPBE. Perhaps lower in rev-vdW-DF2, r²SCAN+rVV10 and optB88-vdW. The precursor's carbon has no sink in the model's main runs, so any that stays shuts the face, and limits the growth by assumption. A lack of deposition by the precursor alone, or a window's upper end, is therefore no sign that it's stable. In the other limit, if its carbon can also become graphite with no barrier, which may be too easy, the precursor alone first goes on depositing at 350 °C in rev-vdW-DF2. Only bare C atoms and chains become graphite, so any other fragments can jam the face, and delay that by over 100 K."}, {"member": "Ir(EtCp)(cod)", "note": "None up to 923 K in RPBE. Perhaps lower in rev-vdW-DF2, r²SCAN+rVV10 and optB88-vdW. The precursor's carbon has no sink in the model's main runs, so any that stays shuts the face, and limits the growth by assumption. A lack of deposition by the precursor alone, or a window's upper end, is therefore no sign that it's stable. In the other limit, if its carbon can also become graphite with no barrier, which may be too easy, the precursor alone first goes on depositing at 350 °C in rev-vdW-DF2. Only bare C atoms and chains become graphite, so any other fragments can jam the face, and delay that by over 100 K."}, {"member": "Ir(Me-amd)(CO)2", "note": "Perhaps lower in rev-vdW-DF2, r²SCAN+rVV10 and optB88-vdW. The precursor's carbon has no sink in the model's main runs, so any that stays shuts the face, and limits the growth by assumption. A lack of deposition by the precursor alone, or a window's upper end, is therefore no sign that it's stable. Only bare C atoms and chains become graphite, so any other fragments can jam the face, and delay that by over 100 K.", "RPBE": 448.0}, {"member": "Ir(MeCp)(chd)", "note": "None up to 923 K in RPBE. Perhaps lower in rev-vdW-DF2, r²SCAN+rVV10 and optB88-vdW. The precursor's carbon has no sink in the model's main runs, so any that stays shuts the face, and limits the growth by assumption. A lack of deposition by the precursor alone, or a window's upper end, is therefore no sign that it's stable. In the other limit, if its carbon can also become graphite with no barrier, which may be too easy, the precursor alone first goes on depositing at 425 °C in rev-vdW-DF2. Only bare C atoms and chains become graphite, so any other fragments can jam the face, and delay that by over 100 K."}, {"member": "Ir(MeCp)(cod)", "note": "None up to 923 K in RPBE. Perhaps lower in rev-vdW-DF2, r²SCAN+rVV10 and optB88-vdW. The precursor's carbon has no sink in the model's main runs, so any that stays shuts the face, and limits the growth by assumption. A lack of deposition by the precursor alone, or a window's upper end, is therefore no sign that it's stable. In the other limit, if its carbon can also become graphite with no barrier, which may be too easy, the precursor alone first goes on depositing at 400 °C in rev-vdW-DF2. Only bare C atoms and chains become graphite, so any other fragments can jam the face, and delay that by over 100 K."}, {"member": "Ir(acac)(CO)2", "note": "None up to 923 K in RPBE. Perhaps lower in rev-vdW-DF2, r²SCAN+rVV10 and optB88-vdW. The precursor's carbon has no sink in the model's main runs, so any that stays shuts the face, and limits the growth by assumption. A lack of deposition by the precursor alone, or a window's upper end, is therefore no sign that it's stable. Only bare C atoms and chains become graphite, so any other fragments can jam the face, and delay that by over 100 K."}, {"member": "Ir(acac)3", "note": "None up to 923 K in RPBE. Perhaps lower in rev-vdW-DF2, r²SCAN+rVV10 and optB88-vdW. The precursor's carbon has no sink in the model's main runs, so any that stays shuts the face, and limits the growth by assumption. A lack of deposition by the precursor alone, or a window's upper end, is therefore no sign that it's stable. In the other limit, if its carbon can also become graphite with no barrier, which may be too easy, the precursor alone first goes on depositing at 225 °C in rev-vdW-DF2. Only bare C atoms and chains become graphite, so any other fragments can jam the face, and delay that by over 100 K."}, {"member": "Ir(cod)Cp", "note": "None up to 923 K in RPBE. Perhaps lower in rev-vdW-DF2, r²SCAN+rVV10 and optB88-vdW. The precursor's carbon has no sink in the model's main runs, so any that stays shuts the face, and limits the growth by assumption. A lack of deposition by the precursor alone, or a window's upper end, is therefore no sign that it's stable. In the other limit, if its carbon can also become graphite with no barrier, which may be too easy, the precursor alone first goes on depositing at 450 °C in rev-vdW-DF2. Only bare C atoms and chains become graphite, so any other fragments can jam the face, and delay that by over 100 K."}, {"member": "Ir(hfac)(CO)2", "note": "None up to 923 K in RPBE. Perhaps lower in rev-vdW-DF2, r²SCAN+rVV10 and optB88-vdW. The precursor's carbon has no sink in the model's main runs, so any that stays shuts the face, and limits the growth by assumption. A lack of deposition by the precursor alone, or a window's upper end, is therefore no sign that it's stable. In the other limit, if its carbon can also become graphite with no barrier, which may be too easy, the precursor alone still stops up to 650 °C in rev-vdW-DF2. Other residues, or fragments that don't reach bare C, can still shut the face, so that is no sign of stability either."}, {"member": "IrCl(CO)3", "note": "None up to 923 K in rev-vdW-DF2, r²SCAN+rVV10, optB88-vdW and RPBE. The precursor's carbon has no sink in the model's main runs, so any that stays shuts the face, and limits the growth by assumption. A lack of deposition by the precursor alone, or a window's upper end, is therefore no sign that it's stable. Only bare C atoms and chains become graphite, so any other fragments can jam the face, and delay that by over 100 K. IrCl3 (which is assumed to be as volatile as IrI3) leaves as fast as its vapour pressure in the model allows at 525 to 600 °C in rev-vdW-DF2; 575 to 650 °C in r²SCAN+rVV10; 550 to 650 °C in optB88-vdW. That rate is an upper bound, and the pressure can be several powers of ten off, so any etching, onset or end of growth there is unsure."}, {"member": "IrCp(CO)2", "note": "Perhaps lower in rev-vdW-DF2, r²SCAN+rVV10 and optB88-vdW. With shared crowding, 373 K. As the precursor lands, a ligand already lets go of much of its hold on the metal, so its binding includes that, and its first barriers aren't those of the whole molecule. Whether a search finds such a form is partly chance, and can make similar precursors' binding differ by over 2 eV. The precursor's carbon has no sink in the model's main runs, so any that stays shuts the face, and limits the growth by assumption. A lack of deposition by the precursor alone, or a window's upper end, is therefore no sign that it's stable. In the other limit, if its carbon can also become graphite with no barrier, which may be too easy, the precursor alone first goes on depositing at 450 °C in rev-vdW-DF2. Only bare C atoms and chains become graphite, so any other fragments can jam the face, and delay that by over 100 K.", "RPBE": 598.0}, {"member": "IrH(CO)4", "note": "None up to 923 K in rev-vdW-DF2, r²SCAN+rVV10, optB88-vdW and RPBE. The precursor's carbon has no sink in the model's main runs, so any that stays shuts the face, and limits the growth by assumption. A lack of deposition by the precursor alone, or a window's upper end, is therefore no sign that it's stable. In the other limit, if its carbon can also become graphite with no barrier, which may be too easy, the precursor alone first goes on depositing at 75 °C in rev-vdW-DF2. Only bare C atoms and chains become graphite, so any other fragments can jam the face, and delay that by over 100 K."}]}, {"quantity": "the lowest temperature at which the precursor by itself goes on depositing if its carbon can also become graphite with no barrier, in K", "methods_and_checks": ["Our own mean-field simulations of thermal ALD on one face of the film, every 25 °C from 50 to 650 °C, with rate constants from plane-wave DFT: rev-vdW-DF2's structures and vibrations, and each functional's single points. Doses are 10 Pa of the precursor for 2 s and 100 Pa of each co-reactant for 10 s. optB88-vdW is close kin to rev-vdW-DF2, and RPBE has no dispersion, which can give a molecule a false barrier to landing. The model has only the film's own surface and buries free carbon only where a quantity says so, so it can miss the decomposition that ends a real window. It assumes that by-products never return, so that an uphill cycle can run, that a dose of Si or B limits itself, and that just one layer of a compound film can react in a cycle, and mixes freely. It also assumes that H and a co-reactant's own species don't crowd the precursor's, though in DFT's layers they do. Many windows rest on that, so a note gives rev-vdW-DF2's value with shared crowding where it differs. Each cycle has its own list of steps, whose choice can change a carbon-bearing precursor's growth hundreds of times, and decide whether there is any. A full layer can jam, since a step's products need their whole size in it, which can give a false lack of growth. Growth counts as the film's where it's near its composition, the precursor doesn't go on depositing with its residues, and no one foreign solid stays favoured, with over one atom a nm² of its foreign elements on the face, through all the doses (in unlimited growth, the precursor's) of the last cycle, or of most of the last ones where they swing. One usually is after some dose, so a real film may be impure. Growth doesn't count as self-limited where a longer dose of the precursor, or of a co-reactant with Al or Zn, was found to raise the deposit steeply, to several layers. All four functionals put every checked deposition from a halide, a carbonyl or RuO4 too far uphill, by about half of its enthalpy's mean size, so a lack of growth, or etching, may be false even where they agree. This model missed our pass mark against published processes (70% of each outcome right, and temperatures within 50 K, better than guessing their median and 75% in order). So did an earlier version, whose cases guided its changes. It ran at its own doses, on flat faces, and is fitted to no case, but wasn't built blind to any. Growth counted, self-limited or not, at any temperature that the paper tried, unless one foreign solid stayed favoured. The figures are rev-vdW-DF2's. Its new cases are too few for a pass. Of 6 processes that grew the metal, it grew it in 3, but all of those are just old cases with one more dose. In 6 that grew an oxide or a nitride, it grew no metal, but nothing else either. For 7 precursors, its temperatures of decomposition were a mean 219 K from the published ones (42% of the absolute temperature; +162 K with its sign), or 120 K (23%; +40 K) if their carbon can become graphite, against 85 K for guessing their median. Many of the published ones are only upper bounds, and one is disputed. On the old cases, which are no test of the changes, it grew the metal in 19 of the 24 that did (RPBE in 4, and rev-vdW-DF2 in 2 if every adsorbate crowds every other), and wrongly in 3 of the 11 that didn't. It was off by 78 K (16%; +58 K) in 18 lowest reported temperatures of growth, against 47 K for guessing, and by 267 K (50%; +255 K) in 8 of decomposition, or 126 K (24%; +37 K) with graphite, against 86 K. Temperatures outside 50 to 650 °C count as those ends, and without graphite 9 of the 15 precursors didn't decompose below 650 °C. Most of the processes that grew the metal burn the ligands of Ru, Rh or Ir, and none confirms the model's growth from a chloride, or of a silicide or an aluminide. The model also missed our pass mark on published processes for Co, Cu, Ni, Pt, W and four nitrides, with no silicide or aluminide among them. They were listed beforehand, but the model was then changed after runs on closely related cycles, and a few weren't calculated. In rev-vdW-DF2 it grew the metal in 13 of 15 that did (7 if every adsorbate crowds every other, and 4 in RPBE), though two of those were only a Cu precursor's own decomposition. The count stayed at 13 until more of nitrogen's steps were added, which made it 14, but that came after these results had been seen, so the gain is no test. It grew the metal in just 2 of 12 more that had been set aside as poorer tests. It grew a conducting nitride in 2 of 10 that did, and only from 450 °C. Of 28 that gave an oxide, another nitride or nothing, it wrongly grew the conductor in 11 (4 with that crowding), and nothing in 14. With O₂ or O₃ as the only co-reactant, all 12 processes of Co, Cu, Ni and W really gave oxides, but it gave the metal in 7. It was off by a mean 122 K (23% of the absolute temperature; +89 K with its sign) in 11 lowest reported temperatures of growth, most of all on the nitrides, against 79 K for guessing their median. In 11 temperatures of decomposition, many only bounds and none on Cu or Ni, it was off by 264 K (51%; +264 K), or 135 K (26%; +84 K) with graphite, against 66 K. Those figures count as 650 °C the 2 that didn't grow below that, and the 7 that didn't decompose (1 with graphite)."], "members": [{"member": "Ir(C2H4)2(acac)", "note": "No temperature can be given in RPBE. With shared crowding, 448 K. The precursor's carbon has no sink in the model's main runs, so any that stays shuts the face, and limits the growth by assumption. A lack of deposition by the precursor alone, or a window's upper end, is therefore no sign that it's stable. In the other limit, if its carbon can also become graphite with no barrier, which may be too easy, the precursor alone first goes on depositing at 150 °C in rev-vdW-DF2. Only bare C atoms and chains become graphite, so any other fragments can jam the face, and delay that by over 100 K.", "rev-vdW-DF2": 423.0, "r²SCAN+rVV10": 473.0, "optB88-vdW": 423.0}, {"member": "Ir(C2H4)2Cp", "note": "No temperature can be given in RPBE. The precursor's carbon has no sink in the model's main runs, so any that stays shuts the face, and limits the growth by assumption. A lack of deposition by the precursor alone, or a window's upper end, is therefore no sign that it's stable. In the other limit, if its carbon can also become graphite with no barrier, which may be too easy, the precursor alone first goes on depositing at 400 °C in rev-vdW-DF2. Only bare C atoms and chains become graphite, so any other fragments can jam the face, and delay that by over 100 K.", "rev-vdW-DF2": 673.0, "r²SCAN+rVV10": 698.0, "optB88-vdW": 673.0}, {"member": "Ir(CH2CHCH2)(CO)3", "note": "With shared crowding, 373 K. The precursor's carbon has no sink in the model's main runs, so any that stays shuts the face, and limits the growth by assumption. A lack of deposition by the precursor alone, or a window's upper end, is therefore no sign that it's stable. In the other limit, if its carbon can also become graphite with no barrier, which may be too easy, the precursor alone first goes on depositing at 75 °C in rev-vdW-DF2. Only bare C atoms and chains become graphite, so any other fragments can jam the face, and delay that by over 100 K.", "rev-vdW-DF2": 348.0, "r²SCAN+rVV10": 373.0, "optB88-vdW": 348.0, "RPBE": 473.0}, {"member": "Ir(CH2CHCH2)3", "note": "No temperature can be given in RPBE. As the precursor lands, a ligand already lets go of much of its hold on the metal, so its binding includes that, and its first barriers aren't those of the whole molecule. Whether a search finds such a form is partly chance, and can make similar precursors' binding differ by over 2 eV. The precursor's carbon has no sink in the model's main runs, so any that stays shuts the face, and limits the growth by assumption. A lack of deposition by the precursor alone, or a window's upper end, is therefore no sign that it's stable. Only bare C atoms and chains become graphite, so any other fragments can jam the face, and delay that by over 100 K.", "rev-vdW-DF2": 473.0, "r²SCAN+rVV10": 523.0, "optB88-vdW": 473.0}, {"member": "Ir(CH2CHCHCH2)Cp", "note": "No temperature can be given in RPBE. With shared crowding, 723 K. The precursor's carbon has no sink in the model's main runs, so any that stays shuts the face, and limits the growth by assumption. A lack of deposition by the precursor alone, or a window's upper end, is therefore no sign that it's stable. In the other limit, if its carbon can also become graphite with no barrier, which may be too easy, the precursor alone first goes on depositing at 475 °C in rev-vdW-DF2. Only bare C atoms and chains become graphite, so any other fragments can jam the face, and delay that by over 100 K.", "rev-vdW-DF2": 748.0, "r²SCAN+rVV10": 773.0, "optB88-vdW": 748.0}, {"member": "Ir(EtCp)(CO)2", "note": "With shared crowding, 373 K. At 575 °C in rev-vdW-DF2; 600 to 650 °C in r²SCAN+rVV10 the deposit rises in step with the precursor's dose, though the precursor alone deposits almost nothing. That run has only the shared steps, and may crowd the precursor's own O, N or Si differently, so either result may be false. As the precursor lands, a ligand already lets go of much of its hold on the metal, so its binding includes that, and its first barriers aren't those of the whole molecule. Whether a search finds such a form is partly chance, and can make similar precursors' binding differ by over 2 eV. The precursor's carbon has no sink in the model's main runs, so any that stays shuts the face, and limits the growth by assumption. A lack of deposition by the precursor alone, or a window's upper end, is therefore no sign that it's stable. In the other limit, if its carbon can also become graphite with no barrier, which may be too easy, the precursor alone first goes on depositing at 225 °C in rev-vdW-DF2. Only bare C atoms and chains become graphite, so any other fragments can jam the face, and delay that by over 100 K.", "rev-vdW-DF2": 498.0, "r²SCAN+rVV10": 573.0, "optB88-vdW": 473.0, "RPBE": 598.0}, {"member": "Ir(EtCp)(chd)", "note": "No temperature can be given in RPBE. The precursor's carbon has no sink in the model's main runs, so any that stays shuts the face, and limits the growth by assumption. A lack of deposition by the precursor alone, or a window's upper end, is therefore no sign that it's stable. In the other limit, if its carbon can also become graphite with no barrier, which may be too easy, the precursor alone first goes on depositing at 350 °C in rev-vdW-DF2. Only bare C atoms and chains become graphite, so any other fragments can jam the face, and delay that by over 100 K.", "rev-vdW-DF2": 623.0, "r²SCAN+rVV10": 673.0, "optB88-vdW": 623.0}, {"member": "Ir(EtCp)(cod)", "note": "No temperature can be given in RPBE. The precursor's carbon has no sink in the model's main runs, so any that stays shuts the face, and limits the growth by assumption. A lack of deposition by the precursor alone, or a window's upper end, is therefore no sign that it's stable. In the other limit, if its carbon can also become graphite with no barrier, which may be too easy, the precursor alone first goes on depositing at 350 °C in rev-vdW-DF2. Only bare C atoms and chains become graphite, so any other fragments can jam the face, and delay that by over 100 K.", "rev-vdW-DF2": 623.0, "r²SCAN+rVV10": 698.0, "optB88-vdW": 623.0}, {"member": "Ir(Me-amd)(CO)2", "note": "With shared crowding, 398 K. The precursor's carbon has no sink in the model's main runs, so any that stays shuts the face, and limits the growth by assumption. A lack of deposition by the precursor alone, or a window's upper end, is therefore no sign that it's stable. Only bare C atoms and chains become graphite, so any other fragments can jam the face, and delay that by over 100 K.", "rev-vdW-DF2": 448.0, "r²SCAN+rVV10": 498.0, "optB88-vdW": 448.0, "RPBE": 473.0}, {"member": "Ir(MeCp)(chd)", "note": "No temperature can be given in RPBE. With shared crowding, 673 K. The precursor's carbon has no sink in the model's main runs, so any that stays shuts the face, and limits the growth by assumption. A lack of deposition by the precursor alone, or a window's upper end, is therefore no sign that it's stable. In the other limit, if its carbon can also become graphite with no barrier, which may be too easy, the precursor alone first goes on depositing at 425 °C in rev-vdW-DF2. Only bare C atoms and chains become graphite, so any other fragments can jam the face, and delay that by over 100 K.", "rev-vdW-DF2": 698.0, "r²SCAN+rVV10": 748.0, "optB88-vdW": 673.0}, {"member": "Ir(MeCp)(cod)", "note": "No temperature can be given in RPBE. With shared crowding, 648 K. The precursor's carbon has no sink in the model's main runs, so any that stays shuts the face, and limits the growth by assumption. A lack of deposition by the precursor alone, or a window's upper end, is therefore no sign that it's stable. In the other limit, if its carbon can also become graphite with no barrier, which may be too easy, the precursor alone first goes on depositing at 400 °C in rev-vdW-DF2. Only bare C atoms and chains become graphite, so any other fragments can jam the face, and delay that by over 100 K.", "rev-vdW-DF2": 673.0, "r²SCAN+rVV10": 673.0, "optB88-vdW": 773.0}, {"member": "Ir(acac)(CO)2", "note": "The precursor's carbon has no sink in the model's main runs, so any that stays shuts the face, and limits the growth by assumption. A lack of deposition by the precursor alone, or a window's upper end, is therefore no sign that it's stable. Only bare C atoms and chains become graphite, so any other fragments can jam the face, and delay that by over 100 K.", "rev-vdW-DF2": 448.0, "r²SCAN+rVV10": 473.0, "optB88-vdW": 448.0, "RPBE": 523.0}, {"member": "Ir(acac)3", "note": "No temperature can be given in RPBE. The precursor's carbon has no sink in the model's main runs, so any that stays shuts the face, and limits the growth by assumption. A lack of deposition by the precursor alone, or a window's upper end, is therefore no sign that it's stable. In the other limit, if its carbon can also become graphite with no barrier, which may be too easy, the precursor alone first goes on depositing at 225 °C in rev-vdW-DF2. Only bare C atoms and chains become graphite, so any other fragments can jam the face, and delay that by over 100 K.", "rev-vdW-DF2": 498.0, "optB88-vdW": 498.0}, {"member": "Ir(cod)Cp", "note": "No temperature can be given in RPBE. With shared crowding, 698 K. The precursor's carbon has no sink in the model's main runs, so any that stays shuts the face, and limits the growth by assumption. A lack of deposition by the precursor alone, or a window's upper end, is therefore no sign that it's stable. In the other limit, if its carbon can also become graphite with no barrier, which may be too easy, the precursor alone first goes on depositing at 450 °C in rev-vdW-DF2. Only bare C atoms and chains become graphite, so any other fragments can jam the face, and delay that by over 100 K.", "rev-vdW-DF2": 723.0, "r²SCAN+rVV10": 773.0, "optB88-vdW": 748.0}, {"member": "Ir(hfac)(CO)2", "note": "No temperature can be given in rev-vdW-DF2, r²SCAN+rVV10, optB88-vdW and RPBE. The precursor's carbon has no sink in the model's main runs, so any that stays shuts the face, and limits the growth by assumption. A lack of deposition by the precursor alone, or a window's upper end, is therefore no sign that it's stable. In the other limit, if its carbon can also become graphite with no barrier, which may be too easy, the precursor alone still stops up to 650 °C in rev-vdW-DF2. Other residues, or fragments that don't reach bare C, can still shut the face, so that is no sign of stability either."}, {"member": "IrCl(CO)3", "note": "The precursor's carbon has no sink in the model's main runs, so any that stays shuts the face, and limits the growth by assumption. A lack of deposition by the precursor alone, or a window's upper end, is therefore no sign that it's stable. Only bare C atoms and chains become graphite, so any other fragments can jam the face, and delay that by over 100 K. IrCl3 (which is assumed to be as volatile as IrI3) leaves as fast as its vapour pressure in the model allows at 525 to 600 °C in rev-vdW-DF2; 575 to 650 °C in r²SCAN+rVV10; 550 to 650 °C in optB88-vdW. That rate is an upper bound, and the pressure can be several powers of ten off, so any etching, onset or end of growth there is unsure.", "rev-vdW-DF2": 473.0, "r²SCAN+rVV10": 523.0, "optB88-vdW": 498.0, "RPBE": 498.0}, {"member": "IrCp(CO)2", "note": "As the precursor lands, a ligand already lets go of much of its hold on the metal, so its binding includes that, and its first barriers aren't those of the whole molecule. Whether a search finds such a form is partly chance, and can make similar precursors' binding differ by over 2 eV. The precursor's carbon has no sink in the model's main runs, so any that stays shuts the face, and limits the growth by assumption. A lack of deposition by the precursor alone, or a window's upper end, is therefore no sign that it's stable. In the other limit, if its carbon can also become graphite with no barrier, which may be too easy, the precursor alone first goes on depositing at 450 °C in rev-vdW-DF2. Only bare C atoms and chains become graphite, so any other fragments can jam the face, and delay that by over 100 K.", "rev-vdW-DF2": 723.0, "r²SCAN+rVV10": 748.0, "optB88-vdW": 723.0, "RPBE": 673.0}, {"member": "IrH(CO)4", "note": "With shared crowding, 373 K. The precursor's carbon has no sink in the model's main runs, so any that stays shuts the face, and limits the growth by assumption. A lack of deposition by the precursor alone, or a window's upper end, is therefore no sign that it's stable. In the other limit, if its carbon can also become graphite with no barrier, which may be too easy, the precursor alone first goes on depositing at 75 °C in rev-vdW-DF2. Only bare C atoms and chains become graphite, so any other fragments can jam the face, and delay that by over 100 K.", "rev-vdW-DF2": 348.0, "r²SCAN+rVV10": 373.0, "optB88-vdW": 348.0, "RPBE": 348.0}]}, {"quantity": "the width of the film's window of self-limited growth up to 400 °C, in K (25 for each temperature in it)", "methods_and_checks": ["Our own mean-field simulations of thermal ALD on one face of the film, every 25 °C from 50 to 650 °C, with rate constants from plane-wave DFT: rev-vdW-DF2's structures and vibrations, and each functional's single points. Doses are 10 Pa of the precursor for 2 s and 100 Pa of each co-reactant for 10 s. optB88-vdW is close kin to rev-vdW-DF2, and RPBE has no dispersion, which can give a molecule a false barrier to landing. The model has only the film's own surface and buries free carbon only where a quantity says so, so it can miss the decomposition that ends a real window. It assumes that by-products never return, so that an uphill cycle can run, that a dose of Si or B limits itself, and that just one layer of a compound film can react in a cycle, and mixes freely. It also assumes that H and a co-reactant's own species don't crowd the precursor's, though in DFT's layers they do. Many windows rest on that, so a note gives rev-vdW-DF2's value with shared crowding where it differs. Each cycle has its own list of steps, whose choice can change a carbon-bearing precursor's growth hundreds of times, and decide whether there is any. A full layer can jam, since a step's products need their whole size in it, which can give a false lack of growth. Growth counts as the film's where it's near its composition, the precursor doesn't go on depositing with its residues, and no one foreign solid stays favoured, with over one atom a nm² of its foreign elements on the face, through all the doses (in unlimited growth, the precursor's) of the last cycle, or of most of the last ones where they swing. One usually is after some dose, so a real film may be impure. Growth doesn't count as self-limited where a longer dose of the precursor, or of a co-reactant with Al or Zn, was found to raise the deposit steeply, to several layers. All four functionals put every checked deposition from a halide, a carbonyl or RuO4 too far uphill, by about half of its enthalpy's mean size, so a lack of growth, or etching, may be false even where they agree. This model missed our pass mark against published processes (70% of each outcome right, and temperatures within 50 K, better than guessing their median and 75% in order). So did an earlier version, whose cases guided its changes. It ran at its own doses, on flat faces, and is fitted to no case, but wasn't built blind to any. Growth counted, self-limited or not, at any temperature that the paper tried, unless one foreign solid stayed favoured. The figures are rev-vdW-DF2's. Its new cases are too few for a pass. Of 6 processes that grew the metal, it grew it in 3, but all of those are just old cases with one more dose. In 6 that grew an oxide or a nitride, it grew no metal, but nothing else either. For 7 precursors, its temperatures of decomposition were a mean 219 K from the published ones (42% of the absolute temperature; +162 K with its sign), or 120 K (23%; +40 K) if their carbon can become graphite, against 85 K for guessing their median. Many of the published ones are only upper bounds, and one is disputed. On the old cases, which are no test of the changes, it grew the metal in 19 of the 24 that did (RPBE in 4, and rev-vdW-DF2 in 2 if every adsorbate crowds every other), and wrongly in 3 of the 11 that didn't. It was off by 78 K (16%; +58 K) in 18 lowest reported temperatures of growth, against 47 K for guessing, and by 267 K (50%; +255 K) in 8 of decomposition, or 126 K (24%; +37 K) with graphite, against 86 K. Temperatures outside 50 to 650 °C count as those ends, and without graphite 9 of the 15 precursors didn't decompose below 650 °C. Most of the processes that grew the metal burn the ligands of Ru, Rh or Ir, and none confirms the model's growth from a chloride, or of a silicide or an aluminide. The model also missed our pass mark on published processes for Co, Cu, Ni, Pt, W and four nitrides, with no silicide or aluminide among them. They were listed beforehand, but the model was then changed after runs on closely related cycles, and a few weren't calculated. In rev-vdW-DF2 it grew the metal in 13 of 15 that did (7 if every adsorbate crowds every other, and 4 in RPBE), though two of those were only a Cu precursor's own decomposition. The count stayed at 13 until more of nitrogen's steps were added, which made it 14, but that came after these results had been seen, so the gain is no test. It grew the metal in just 2 of 12 more that had been set aside as poorer tests. It grew a conducting nitride in 2 of 10 that did, and only from 450 °C. Of 28 that gave an oxide, another nitride or nothing, it wrongly grew the conductor in 11 (4 with that crowding), and nothing in 14. With O₂ or O₃ as the only co-reactant, all 12 processes of Co, Cu, Ni and W really gave oxides, but it gave the metal in 7. It was off by a mean 122 K (23% of the absolute temperature; +89 K with its sign) in 11 lowest reported temperatures of growth, most of all on the nitrides, against 79 K for guessing their median. In 11 temperatures of decomposition, many only bounds and none on Cu or Ni, it was off by 264 K (51%; +264 K), or 135 K (26%; +84 K) with graphite, against 66 K. Those figures count as 650 °C the 2 that didn't grow below that, and the 7 that didn't decompose (1 with graphite)."], "members": [{"member": "Ir(C2H4)2(acac)", "note": "The precursor's carbon has no sink in the model's main runs, so any that stays shuts the face, and limits the growth by assumption. A lack of deposition by the precursor alone, or a window's upper end, is therefore no sign that it's stable. In the other limit, if its carbon can also become graphite with no barrier, which may be too easy, the precursor alone first goes on depositing at 150 °C in rev-vdW-DF2. Only bare C atoms and chains become graphite, so any other fragments can jam the face, and delay that by over 100 K.", "rev-vdW-DF2": 0.0, "r²SCAN+rVV10": 250.0, "optB88-vdW": 0.0, "RPBE": 0.0}, {"member": "Ir(C2H4)2Cp", "note": "The precursor's carbon has no sink in the model's main runs, so any that stays shuts the face, and limits the growth by assumption. A lack of deposition by the precursor alone, or a window's upper end, is therefore no sign that it's stable. In the other limit, if its carbon can also become graphite with no barrier, which may be too easy, the precursor alone first goes on depositing at 400 °C in rev-vdW-DF2. Only bare C atoms and chains become graphite, so any other fragments can jam the face, and delay that by over 100 K.", "rev-vdW-DF2": 0.0, "optB88-vdW": 0.0, "RPBE": 0.0}, {"member": "Ir(CH2CHCH2)(CO)3", "note": "The precursor's carbon has no sink in the model's main runs, so any that stays shuts the face, and limits the growth by assumption. A lack of deposition by the precursor alone, or a window's upper end, is therefore no sign that it's stable. In the other limit, if its carbon can also become graphite with no barrier, which may be too easy, the precursor alone first goes on depositing at 75 °C in rev-vdW-DF2. Only bare C atoms and chains become graphite, so any other fragments can jam the face, and delay that by over 100 K. Only thresholds tell the two apart, so it may still rise in step with the dose.", "rev-vdW-DF2": 0.0, "optB88-vdW": 0.0, "RPBE": 0.0}, {"member": "Ir(CH2CHCH2)3", "note": "As the precursor lands, a ligand already lets go of much of its hold on the metal, so its binding includes that, and its first barriers aren't those of the whole molecule. Whether a search finds such a form is partly chance, and can make similar precursors' binding differ by over 2 eV. The precursor's carbon has no sink in the model's main runs, so any that stays shuts the face, and limits the growth by assumption. A lack of deposition by the precursor alone, or a window's upper end, is therefore no sign that it's stable. Only bare C atoms and chains become graphite, so any other fragments can jam the face, and delay that by over 100 K.", "rev-vdW-DF2": 0.0, "r²SCAN+rVV10": 225.0, "optB88-vdW": 0.0, "RPBE": 0.0}, {"member": "Ir(CH2CHCHCH2)Cp", "note": "The precursor's carbon has no sink in the model's main runs, so any that stays shuts the face, and limits the growth by assumption. A lack of deposition by the precursor alone, or a window's upper end, is therefore no sign that it's stable. In the other limit, if its carbon can also become graphite with no barrier, which may be too easy, the precursor alone first goes on depositing at 475 °C in rev-vdW-DF2. Only bare C atoms and chains become graphite, so any other fragments can jam the face, and delay that by over 100 K.", "rev-vdW-DF2": 0.0, "optB88-vdW": 0.0, "RPBE": 0.0}, {"member": "Ir(EtCp)(CO)2", "note": "At 575 °C in rev-vdW-DF2; 600 to 650 °C in r²SCAN+rVV10 the deposit rises in step with the precursor's dose, though the precursor alone deposits almost nothing. That run has only the shared steps, and may crowd the precursor's own O, N or Si differently, so either result may be false. As the precursor lands, a ligand already lets go of much of its hold on the metal, so its binding includes that, and its first barriers aren't those of the whole molecule. Whether a search finds such a form is partly chance, and can make similar precursors' binding differ by over 2 eV. The precursor's carbon has no sink in the model's main runs, so any that stays shuts the face, and limits the growth by assumption. A lack of deposition by the precursor alone, or a window's upper end, is therefore no sign that it's stable. In the other limit, if its carbon can also become graphite with no barrier, which may be too easy, the precursor alone first goes on depositing at 225 °C in rev-vdW-DF2. Only bare C atoms and chains become graphite, so any other fragments can jam the face, and delay that by over 100 K. Only thresholds tell the two apart, so it may still rise in step with the dose. Growth counts as self-limited at 375 to 450 °C in rev-vdW-DF2, but may not be saturated, since at up to 100 K less the deposit rises steeply with a longer dose.", "rev-vdW-DF2": 0.0, "r²SCAN+rVV10": 100.0, "optB88-vdW": 0.0, "RPBE": 0.0}, {"member": "Ir(EtCp)(chd)", "note": "The precursor's carbon has no sink in the model's main runs, so any that stays shuts the face, and limits the growth by assumption. A lack of deposition by the precursor alone, or a window's upper end, is therefore no sign that it's stable. In the other limit, if its carbon can also become graphite with no barrier, which may be too easy, the precursor alone first goes on depositing at 350 °C in rev-vdW-DF2. Only bare C atoms and chains become graphite, so any other fragments can jam the face, and delay that by over 100 K.", "rev-vdW-DF2": 0.0, "r²SCAN+rVV10": 100.0, "optB88-vdW": 0.0, "RPBE": 0.0}, {"member": "Ir(EtCp)(cod)", "note": "The precursor's carbon has no sink in the model's main runs, so any that stays shuts the face, and limits the growth by assumption. A lack of deposition by the precursor alone, or a window's upper end, is therefore no sign that it's stable. In the other limit, if its carbon can also become graphite with no barrier, which may be too easy, the precursor alone first goes on depositing at 350 °C in rev-vdW-DF2. Only bare C atoms and chains become graphite, so any other fragments can jam the face, and delay that by over 100 K.", "rev-vdW-DF2": 0.0, "r²SCAN+rVV10": 75.0, "optB88-vdW": 0.0, "RPBE": 0.0}, {"member": "Ir(Me-amd)(CO)2", "note": "The precursor's carbon has no sink in the model's main runs, so any that stays shuts the face, and limits the growth by assumption. A lack of deposition by the precursor alone, or a window's upper end, is therefore no sign that it's stable. Only bare C atoms and chains become graphite, so any other fragments can jam the face, and delay that by over 100 K. Only thresholds tell the two apart, so it may still rise in step with the dose.", "rev-vdW-DF2": 0.0, "r²SCAN+rVV10": 150.0, "optB88-vdW": 0.0, "RPBE": 0.0}, {"member": "Ir(MeCp)(chd)", "note": "The precursor's carbon has no sink in the model's main runs, so any that stays shuts the face, and limits the growth by assumption. A lack of deposition by the precursor alone, or a window's upper end, is therefore no sign that it's stable. In the other limit, if its carbon can also become graphite with no barrier, which may be too easy, the precursor alone first goes on depositing at 425 °C in rev-vdW-DF2. Only bare C atoms and chains become graphite, so any other fragments can jam the face, and delay that by over 100 K.", "rev-vdW-DF2": 0.0, "r²SCAN+rVV10": 75.0, "optB88-vdW": 0.0, "RPBE": 0.0}, {"member": "Ir(MeCp)(cod)", "note": "The precursor's carbon has no sink in the model's main runs, so any that stays shuts the face, and limits the growth by assumption. A lack of deposition by the precursor alone, or a window's upper end, is therefore no sign that it's stable. In the other limit, if its carbon can also become graphite with no barrier, which may be too easy, the precursor alone first goes on depositing at 400 °C in rev-vdW-DF2. Only bare C atoms and chains become graphite, so any other fragments can jam the face, and delay that by over 100 K.", "rev-vdW-DF2": 0.0, "r²SCAN+rVV10": 100.0, "optB88-vdW": 0.0, "RPBE": 0.0}, {"member": "Ir(acac)(CO)2", "note": "With shared crowding, 0 K. At 150 °C rev-vdW-DF2 favours solid C after Ir(acac)(CO)2, by 0.74 eV an atom. The model keeps such atoms on top, for another dose to remove, so a real film may be less pure, or that solid. The precursor's carbon has no sink in the model's main runs, so any that stays shuts the face, and limits the growth by assumption. A lack of deposition by the precursor alone, or a window's upper end, is therefore no sign that it's stable. Only bare C atoms and chains become graphite, so any other fragments can jam the face, and delay that by over 100 K.", "rev-vdW-DF2": 25.0, "optB88-vdW": 0.0, "RPBE": 0.0}, {"member": "Ir(acac)3", "note": "The precursor's carbon has no sink in the model's main runs, so any that stays shuts the face, and limits the growth by assumption. A lack of deposition by the precursor alone, or a window's upper end, is therefore no sign that it's stable. In the other limit, if its carbon can also become graphite with no barrier, which may be too easy, the precursor alone first goes on depositing at 225 °C in rev-vdW-DF2. Only bare C atoms and chains become graphite, so any other fragments can jam the face, and delay that by over 100 K.", "rev-vdW-DF2": 0.0, "optB88-vdW": 0.0, "RPBE": 0.0}, {"member": "Ir(cod)Cp", "note": "The precursor's carbon has no sink in the model's main runs, so any that stays shuts the face, and limits the growth by assumption. A lack of deposition by the precursor alone, or a window's upper end, is therefore no sign that it's stable. In the other limit, if its carbon can also become graphite with no barrier, which may be too easy, the precursor alone first goes on depositing at 450 °C in rev-vdW-DF2. Only bare C atoms and chains become graphite, so any other fragments can jam the face, and delay that by over 100 K.", "rev-vdW-DF2": 0.0, "r²SCAN+rVV10": 100.0, "optB88-vdW": 0.0, "RPBE": 0.0}, {"member": "Ir(hfac)(CO)2", "note": "The precursor's carbon has no sink in the model's main runs, so any that stays shuts the face, and limits the growth by assumption. A lack of deposition by the precursor alone, or a window's upper end, is therefore no sign that it's stable. In the other limit, if its carbon can also become graphite with no barrier, which may be too easy, the precursor alone still stops up to 650 °C in rev-vdW-DF2. Other residues, or fragments that don't reach bare C, can still shut the face, so that is no sign of stability either.", "rev-vdW-DF2": 0.0, "r²SCAN+rVV10": 225.0, "optB88-vdW": 0.0, "RPBE": 0.0}, {"member": "IrCl(CO)3", "note": "The precursor's carbon has no sink in the model's main runs, so any that stays shuts the face, and limits the growth by assumption. A lack of deposition by the precursor alone, or a window's upper end, is therefore no sign that it's stable. Only bare C atoms and chains become graphite, so any other fragments can jam the face, and delay that by over 100 K. IrCl3 (which is assumed to be as volatile as IrI3) leaves as fast as its vapour pressure in the model allows at 525 to 600 °C in rev-vdW-DF2; 575 to 650 °C in r²SCAN+rVV10; 550 to 650 °C in optB88-vdW. That rate is an upper bound, and the pressure can be several powers of ten off, so any etching, onset or end of growth there is unsure.", "rev-vdW-DF2": 150.0, "RPBE": 0.0}, {"member": "IrCl3", "note": "In rev-vdW-DF2, if it is as volatile as IrI3, IrCl3's dose is over 10,000 times its vapour pressure at 50 to 600 °C, so it would probably just condense there. The model doesn't let it, so any growth there may be false.", "rev-vdW-DF2": 150.0, "optB88-vdW": 150.0, "RPBE": 0.0}, {"member": "IrCp(CO)2", "note": "As the precursor lands, a ligand already lets go of much of its hold on the metal, so its binding includes that, and its first barriers aren't those of the whole molecule. Whether a search finds such a form is partly chance, and can make similar precursors' binding differ by over 2 eV. The precursor's carbon has no sink in the model's main runs, so any that stays shuts the face, and limits the growth by assumption. A lack of deposition by the precursor alone, or a window's upper end, is therefore no sign that it's stable. In the other limit, if its carbon can also become graphite with no barrier, which may be too easy, the precursor alone first goes on depositing at 450 °C in rev-vdW-DF2. Only bare C atoms and chains become graphite, so any other fragments can jam the face, and delay that by over 100 K. At 225 to 275 °C in r²SCAN+rVV10 the cycles don't settle, but swing, and their mean is given. Such swings need the model's uniform layer, and may not be real.", "rev-vdW-DF2": 0.0, "r²SCAN+rVV10": 150.0, "optB88-vdW": 0.0, "RPBE": 0.0}, {"member": "IrF6", "note": "IrF4 leaves as fast as its vapour pressure in the model allows at 75 °C in r²SCAN+rVV10; 50 °C in optB88-vdW. That rate is an upper bound, and the pressure can be several powers of ten off, so any etching, onset or end of growth there is unsure. Up to 400 °C the film is etched as IrF4 in only some functionals (350 to 400 °C in RPBE), so that may be their error. Whether the film grows up to 400 °C in rev-vdW-DF2 is reversed if a metal atom can join or leave the film with one halogen, as at a kink.", "rev-vdW-DF2": 0.0, "r²SCAN+rVV10": 0.0, "optB88-vdW": 0.0, "RPBE": 0.0}, {"member": "IrH(CO)4", "note": "The precursor's carbon has no sink in the model's main runs, so any that stays shuts the face, and limits the growth by assumption. A lack of deposition by the precursor alone, or a window's upper end, is therefore no sign that it's stable. In the other limit, if its carbon can also become graphite with no barrier, which may be too easy, the precursor alone first goes on depositing at 75 °C in rev-vdW-DF2. Only bare C atoms and chains become graphite, so any other fragments can jam the face, and delay that by over 100 K.", "rev-vdW-DF2": 0.0, "r²SCAN+rVV10": 0.0, "optB88-vdW": 0.0, "RPBE": 25.0}, {"member": "IrH(PF3)4", "note": "With shared crowding, 125 K. Growth counts as self-limited at 375 to 400 °C in r²SCAN+rVV10, though it's unlimited at a lower temperature. Only thresholds tell the two apart, so it may still rise in step with the dose. ", "rev-vdW-DF2": 0.0, "r²SCAN+rVV10": 25.0, "optB88-vdW": 0.0, "RPBE": 0.0}]}]}